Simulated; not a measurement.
{"formula": "RaDyAgTe3", "space_group": "Cmcm", "property": "band gap", "method": {"name": "HSE06, without phonons or spin–orbit coupling, but for the values that name the coupling", "program": "our DFT code", "known_error": "In our tests on 80 compounds of Cu or Ag, HSE06 missed the measured gap by 0.35 eV on average, and was usually too narrow."}, "notes": ["Real 4f levels can lie within the gap, and absorb light below it.", "Coordinates of k are in the reciprocal axes of the conventional cell.", "The remaining notes are on the crystal's structure and ground state.", "Nearly all the compounds of Ra from which the hull is built are copies of like elements' compounds, so a missing competing phase is likelier than usual.", "Dy is calculated as trivalent, with its 4f electrons held in the core, so their moment and levels are left out. Its PAW file is pslibrary's, regenerated with an added f projector that was set by agreement with VASP.", "The ground state's values with spin–orbit coupling are our DFT code's without it, plus the changes that VASP finds in r²SCAN, since our DFT code can't add it with our PAW files that hold 4f electrons in the core."], "caution": "The crystal's structure or ground state is in some doubt; see the notes after the results.", "values": {"band_gap_eV": 1.39, "gap_type": "indirect", "valence_top_at": "Γ", "conduction_bottom_at": "zone-boundary point k = (0, 1, 0)", "least_direct_gap_eV": 1.72, "least_direct_gap_at": "zone-boundary point k = (0, 1, 0)", "band_gap_with_spin_orbit_eV": 1.13, "least_direct_gap_with_spin_orbit_eV": 1.5}, "structure": {"cell": {"a": 4.537, "b": 15.213, "c": 11.459}, "sites": [["Ag", "4c", 0, 0.4667, 0.25], ["Ra", "4c", 0, 0.7536, 0.25], ["Dy", "4a", 0, 0, 0], ["Te", "4c", 0, 0.0746, 0.25], ["Te", "8f", 0, 0.3639, 0.0483]], "relaxed_in": "r²SCAN+rVV10", "starting_structure": "a guess, made by putting other elements into another crystal's structure, with its cell estimated from like compounds, by learned potentials and a fit to DFT's volumes"}, "ground_state": {"method": "r²SCAN+rVV10", "program": "our DFT code", "energy_above_hull_meV_per_atom": 0, "band_gap_eV": 1.05, "band_gap_with_spin_orbit_eV": 0.79, "magnetic_order_without_4f_moments": "none"}, "notes_on_the_results": {"notes": ["The gap with spin–orbit coupling is HSE06's, less the 0.26 eV that the coupling takes from the gap in VASP's r²SCAN on this structure. That is only an estimate, and may be too wide, since VASP's band edges weren't searched for. The least direct gap with it is estimated in the same way. The coupling can't be added in our DFT code, since our PAW files with 4f electrons in the core are only scalar-relativistic.", "The remaining notes are on the crystal's structure and ground state.", "The ground state's band edges weren't searched for again with spin–orbit coupling, so its gap with that may be too wide."]}, "run_times": {"this_property": ["Our DFT code, HSE06 single point with band energies (12 atoms, 24 k-points, bands at 2 k-points): 2.5 min on 32 vCPUs (Intel Xeon)."]}}